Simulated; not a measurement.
{"formula": "Sn5(PO4)6", "space_group": "R-3", "property": "orbital make-up of the electronic states", "method": {"name": "r²SCAN, with Löwdin's projections of the states", "program": "our DFT code", "known_error": "In our tests on 61 crystals, our DFT code and VASP agreed within 0.05 eV on a centre and 1 point on a share nine times in ten, but another choice of orbitals often changes a share by 10 to 60% of itself, and typically moves a centre by 0.1 eV, or by 0.3 for an early metal's d and 0.7 for a metal's p."}, "notes": ["Our DFT code projects the states on free atoms' orbitals, made orthogonal by Löwdin's method, and our own script averages over energy, so counts and shares are approximate.", "A shell's centre is the mean energy of the middle 80% of its filled states, over all its element's atoms, and its marks are the means around their 10% and 90% points. Its count includes its share of the bonds, so a formally empty shell has one too.", "What a shell has below the lowest energy that is counted, as in the 2s bands of N, O and F, is left out, so its count can be short.", "Energies are from the valence-band top, and states are counted down to −12 eV, or −17 for Sn 5s. A shell may have gaps between its marks, so its centre is a mean and needn't be a level. Weight in a distant band can pull a mark far out, and the centre too.", "The shares of the highest filled and the lowest empty state are means over any states that are degenerate with them. Those within 0.3 eV can differ, since a flatter band nearby can outweigh that state.", "The rest of the states lies in shells that aren't named, such as most elements' outer s, or in no orbital, as between the atoms.", "These states are calculated without spin–orbit coupling, which would split Sn 5p.", "The remaining notes are on the crystal's structure and ground state.", "The gap in r²SCAN is typically 20 to 30% too narrow, by our tests."], "values": {"filled_shells": {"Sn 5s": {"electrons_per_atom": 0.9, "centre_eV": -6.1, "lower_mark_eV": -9.9, "upper_mark_eV": -0.2}, "Sn 5p": {"electrons_per_atom": 0.9, "centre_eV": -5.58, "lower_mark_eV": -8.4, "upper_mark_eV": -2.4}, "P 3p": {"electrons_per_atom": 1.0, "centre_eV": -5.37, "lower_mark_eV": -7.3, "upper_mark_eV": -2.8}, "O 2p": {"electrons_per_atom": 5.0, "centre_eV": -3.06, "lower_mark_eV": -7.2, "upper_mark_eV": -0.8}}, "shares_within_0.3_eV_of_the_valence_band_top_percent": {"O 2p": 60, "Sn 5s": 36, "the rest": 4}, "shares_within_0.3_eV_of_the_conduction_band_bottom_percent": {"Sn 5s": 32, "Sn 5p": 31, "O 2p": 14, "P 3p": 1, "the rest": 22}, "shares_of_the_highest_filled_state_percent": {"O 2p": 64, "Sn 5s": 32, "Sn 5p": 1, "the rest": 3}, "shares_of_the_lowest_empty_state_percent": {"Sn 5s": 50, "O 2p": 18, "the rest": 32}}, "structure": {"cell": {"a": 8.372, "c": 23.196}, "sites": [["Sn", "3a", 0, 0, 0], ["Sn", "6c", 0, 0, 0.1482], ["Sn", "6c", 0, 0, 0.3499], ["P", "18f", 0.0015, 0.2896, 0.7487], ["O", "18f", 0.0082, 0.8012, 0.1935], ["O", "18f", 0.0318, 0.1978, 0.0884], ["O", "18f", 0.0825, 0.225, 0.3999], ["O", "18f", 0.0874, 0.2294, 0.7008]], "relaxed_in": "r²SCAN", "starting_structure": "a guess, made by putting other elements into another crystal's structure, and relaxing or resizing it with learned potentials"}, "ground_state": {"method": "r²SCAN", "program": "our DFT code", "energy_above_hull_meV_per_atom": 0, "magnetic_order": "none"}, "run_times": {"this_property": ["Our DFT code, r²SCAN single point with density of states (35 atoms, 4×4×4 k-mesh, 8×8×8 k-mesh for the density of states): 58 s on 16 vCPUs (AMD EPYC)."]}}